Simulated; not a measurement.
{"subject": "Diffusion of H as an interstitial along the coincidence interface of tetragonal MoSi2(110) with N-terminated TiN(111)", "series": ["Interstitials diffusing along the coincidence interface of tetragonal MoSi2(110) with N-terminated TiN(111), in which the moving element changes", "Diffusion of H as an interstitial along interfaces of MoSi2 (C11b), in which the liner or cap changes"], "method": "Plane-wave PAW r²SCAN, at a cutoff of 510 eV, with no spin–orbit coupling, zero-point energy, tunnelling or entropy. The periodic cell has 141 sites and one defect, 9.0 Å from its images. Its size is fixed, as are the atoms at its second interface, 14.2 Å away through the MoSi2 and 9.4 Å on the other side. The perfect crystal's cell has 81 sites, and meshes that are about as dense. The perfect crystal's lowest form was also relaxed in r²SCAN in a cell of 432 sites. That changes its lowest energy by -0.05 eV in r²SCAN, -0.05 eV in PBEsol and -0.05 eV in RPBE, and the segregation energies count from there. The perfect crystal's barriers are still the smaller cell's. A learned potential proposed the defect's forms and the hops between them, some of several atoms at once, from 4.5 Å into the MoSi2, where heights are negative, to 1.0 Å beyond the interface. The guest wasn't tried on the sites of the TiN or inside that, where it may lie lower. An optimiser of ours then relaxed on r²SCAN's forces the forms that might be lowest, and the forms and saddles of the lowest routes, aiming at 0.03 eV/Å, on 6 k-points and with a Gaussian smearing of 0.25 eV. Those runs had no spin. For some lesser hop it found only a path that stays under the route's top, and no saddle. Hops in which atoms pass from site to site in a ring round the cell, or that take an antisite about half its width from the rest of the defect, were left out. Each relaxed hop was traced from end to end, in steps that move no atom by more than about 0.7 Å, so a short one may have no points but its ends and its top. No frequencies were calculated. Each energy is a single point on 35 k-points, with a search for lower electronic states, extrapolated from a smearing of 0.15 eV. There the program solves a few k-points and interpolates to the rest, and the search's trials take a coarser mesh. The other methods are such single points on r²SCAN's deciding structures, on 35 k-points, scaled to their own volume of MoSi2: PBEsol (480 eV, lengths × 0.9978) and RPBE (480 eV, lengths × 1.0101). Lengths, charges and moments are r²SCAN's. A route is a chain of hops that carries H on without end, at least partly along the named direction, and its migration barrier is its highest point over that defect's lowest form. Each migration barrier counts from the lowest state in its own cell, so where the interface binds the mover it can have a higher one than the crystal and still carry more.", "known_errors": "In random cases without a gap, a second search, twice as hard and on another potential, changed the easiest direction's value by 0.03 eV on average (2% of the mean value), and by over 0.1 eV in 4 of 32, and the other direction's by 0.02 eV on average (1% of the mean value), and by over 0.1 eV in 3 of 32. In tests, mostly of metals' grain boundaries, a new search in a cell of about twice the area changed the easiest direction's value by 0.15 eV on average (8% of the mean value), and by over 0.1 eV in 7 of 12, and the other direction's by 0.13 eV on average (6% of the mean value), and by over 0.1 eV in 3 of 11. One ordered boundary or interface at 0 K isn't a real one, which is more disordered and has many routes. In MoSi2 and WSi2 a defect's energy can converge slowly with the cell's size. So a weak binding's sign may differ at a lower coverage. ", "lab_check": "This sort missed its lab check, of activation energies along wires' interfaces. Differences between liners or caps were off by 0.39 eV, or 128% of their measured size. Real liners and caps are often amorphous, and ours are crystals.", "clean_interface": {"method": "r²SCAN", "surface_cells_of_wire_and_partner": [4, 9], "angle_between_their_shortest_lattice_vectors_deg": 0.1, "wire_strain_percent": 0, "partner_principal_strains_percent": [0.9, 0.6], "wire_thickness_A": 14.2, "partner_thickness_A": 9.4, "wire_atoms_in_a_full_layer": 12, "wire_atoms_added_at_the_interface": 6, "wires_outer_layers": [{"atoms": 6, "spacing_from_the_partners_first_layer_A": 0.97}, {"atoms": 12, "spacing_from_the_partners_first_layer_A": 3.25}], "pairs_across_the_interface": {"Mo-N": {"shortest_A": 2.11, "within_2.7_A": {"pairs_per_nm2": 8.5, "mean_A": 2.15}}, "Mo-Ti": {"shortest_A": 2.66, "within_3.77_A": {"pairs_per_nm2": 8.5, "mean_A": 2.81}}, "Si-N": {"shortest_A": 1.81, "within_2.18_A": {"pairs_per_nm2": 16.9, "mean_A": 1.86}}, "Si-Ti": {"shortest_A": 2.41, "within_3.25_A": {"pairs_per_nm2": 14.1, "mean_A": 2.8}}}, "work_of_separation_J_m2": 3.15, "parted_face": "The faces keep the interface's own arrangement or number of atoms, so they aren't both perfect.", "work_of_adhesion_against_a_perfect_face_J_m2": 2.27, "work_of_parting_one_layer_within_the_wire_J_m2": 4.23, "found_by": "learned potentials' searches over translations and the number of the wire's formula units, with the lowest forms relaxed in r²SCAN. The orientation and termination were chosen, and the interface was kept sharp."}, "in_the_perfect_crystal": [{"defect": "H as an interstitial", "searched": {"PET-MAD": {"starts": 34, "forms": 4, "paths": 106}, "r²SCAN": {"forms": 1, "paths": 2, "further_tops_looked_at": 9}}, "forms": [{"form": "A", "H": {"neighbours_A": {"Si": [1.8, 1.8], "Mo": [1.84, 1.84]}, "next_atom_beyond_those_A": 2.38, "Voronoi_volume_A3": 7.6, "Bader_charge_e": -0.62}, "over_the_lowest_form_eV": {"r²SCAN": 0.0}}], "main_hops": [{"hop": 1, "between_forms": ["A", "A"], "atoms_that_move_A": [["H", 3.2]], "H_at_the_top": {"neighbours_A": {"Si": [1.63, 1.63], "Mo": [1.71]}, "next_atom_beyond_those_A": 2.46, "Voronoi_volume_A3": 8.3, "Bader_charge_e": -0.8}, "top_over_its_two_ends_eV": {"r²SCAN": [0.36, 0.36]}, "top_over_the_lowest_form_eV": {"r²SCAN": 0.36}}], "lowest_route_in_any_direction": {"hops_in_a_repeat": 1, "repeat_A": 3.2, "highest_hop": 1, "migration_barrier_eV": {"r²SCAN": 0.36, "PBEsol": 0.42, "RPBE": 0.36}}}], "at_the_interface": [{"defect": "H as an interstitial", "searched": {"PET-MAD": {"starts": 184, "forms": 42, "paths": 196}, "r²SCAN": {"forms": 5, "paths": 3, "further_tops_looked_at": 7}}, "forms": [{"form": "A", "H": {"height_A": 0.51, "neighbours_A": {"N": [1.02]}, "next_atom_beyond_those_A": 2.34, "Voronoi_volume_A3": 13.0, "Bader_charge_e": 0.4}, "over_the_lowest_form_eV": {"r²SCAN": 0.0}}, {"form": "B", "H": {"height_A": -0.53, "neighbours_A": {"Si": [1.72], "Mo": [1.76]}, "next_atom_beyond_those_A": 2.2, "Voronoi_volume_A3": 12.0, "Bader_charge_e": -0.45}, "atoms_between_sites": ["H", "Si"], "host_atoms_well_off_their_sites": 1, "over_the_lowest_form_eV": {"r²SCAN": 0.06}}, {"form": "C", "H": {"height_A": -0.89, "neighbours_A": {"Si": [1.69], "Mo": [1.83]}, "next_atom_beyond_those_A": 2.4, "Voronoi_volume_A3": 12.1, "Bader_charge_e": -0.55}, "over_the_lowest_form_eV": {"r²SCAN": 0.08}}, {"form": "D", "H": {"height_A": -0.63, "neighbours_A": {"Mo": [1.81, 1.93], "Si": [1.94]}, "next_atom_beyond_those_A": 2.2, "Voronoi_volume_A3": 9.9, "Bader_charge_e": -0.4}, "over_the_lowest_form_eV": {"r²SCAN": 0.28}}], "main_hops": [{"hop": 1, "between_forms": ["B", "B"], "atoms_that_move_A": [["Si", 1.44], ["H", 1.37]], "H_at_the_top": {"height_A": -0.82, "neighbours_A": {"Mo": [1.73], "Si": [1.78, 1.99]}, "next_atom_beyond_those_A": 2.34, "Voronoi_volume_A3": 10.9, "Bader_charge_e": -0.38}, "top_over_its_two_ends_eV": {"r²SCAN": [0.38, 0.38]}, "top_over_the_lowest_form_eV": {"r²SCAN": 0.45}}, {"hop": 2, "between_forms": ["B", "D"], "atoms_that_move_A": [["H", 2.67], ["Si", 0.83]], "H_at_the_top": {"height_A": -0.51, "neighbours_A": {"Si": [1.67], "Mo": [1.7]}, "next_atom_beyond_those_A": 2.09, "Voronoi_volume_A3": 11.1, "Bader_charge_e": -0.48}, "top_over_its_two_ends_eV": {"r²SCAN": [0.76, 0.54]}, "top_over_the_lowest_form_eV": {"r²SCAN": 0.82}}, {"hop": 3, "between_forms": ["C", "D"], "atoms_that_move_A": [["H", 2.63]], "H_at_the_top": {"height_A": -0.53, "neighbours_A": {"Mo": [1.67, 1.78], "Si": [1.77], "N": [1.93]}, "next_atom_beyond_those_A": 2.49, "Voronoi_volume_A3": 9.8, "Bader_charge_e": -0.45}, "top_over_its_two_ends_eV": {"r²SCAN": [0.84, 0.63]}, "top_over_the_lowest_form_eV": {"r²SCAN": 0.92}}], "lowest_route_along_[-111]": {"hops_in_a_repeat": 6, "repeat_A": {"[-111]": 4.54, "the normal to [-111]": 7.84}, "highest_hop": 3, "migration_barrier_eV": {"r²SCAN": 0.92, "PBEsol": 0.98, "RPBE": 0.92}}, "lowest_route_along_the_normal_to_[-111]": {"hops_in_a_repeat": 6, "repeat_A": {"[-111]": 4.54, "the normal to [-111]": 7.84}, "highest_hop": 3, "migration_barrier_eV": {"r²SCAN": 0.92, "PBEsol": 0.98, "RPBE": 0.92}}}], "result": {"in the perfect crystal": {"migration_barrier_eV": {"r²SCAN": 0.36, "PBEsol": 0.42, "RPBE": 0.36}}, "along [-111]": {"migration_barrier_eV": {"r²SCAN": 0.92, "PBEsol": 0.98, "RPBE": 0.92}}, "along the normal to [-111]": {"migration_barrier_eV": {"r²SCAN": 0.92, "PBEsol": 0.98, "RPBE": 0.92}}, "segregation_energy_eV_negative_if_bound": {"r²SCAN": -1.34, "PBEsol": -1.32, "RPBE": -1.29}, "easiest_top_over_the_lowest_state_in_the_perfect_crystal_eV": {"r²SCAN": -0.43, "PBEsol": -0.34, "RPBE": -0.37}, "easiest_direction_less_the_perfect_crystal_eV": {"r²SCAN": 0.56, "PBEsol": 0.56, "RPBE": 0.56}, "agreement": "The methods agree on the sign. In r²SCAN, PBEsol and RPBE the migration barrier is higher along the interface. They span 0.00 eV, or 0% of the largest.", "with_the_segregation_energy_counted": {"about": "That difference plus the segregation energy is the change in the activation energy of the flux that this defect carries, while it's dilute and in equilibrium with the perfect crystal. A strongly bound one soon fills its sites, and then gains less. Another defect may carry more.", "easiest_direction_less_the_perfect_crystal_eV": {"r²SCAN": -0.79, "PBEsol": -0.76, "RPBE": -0.73}, "agreement": "The methods agree on the sign. In r²SCAN, PBEsol and RPBE that flux has a lower activation energy along the interface. They span 0.06 eV, or 8% of the largest."}, "log10_rates": {"about": "The common logarithm of (kT/h) exp(−E/kT), per second, with that migration barrier as E. The prefactor is assumed, and entropies and correlation are left out, so it may be off by a few powers of ten. It's for a defect that is already there.", "at_100_C": {"easiest direction": {"r²SCAN": 0.5, "PBEsol": -0.3, "RPBE": 0.5, "spread": 0.8}, "perfect crystal": {"r²SCAN": 8.0, "PBEsol": 7.2, "RPBE": 8.0, "spread": 0.8}}, "at_400_C": {"easiest direction": {"r²SCAN": 6.3, "PBEsol": 5.8, "RPBE": 6.3, "spread": 0.5}, "perfect crystal": {"r²SCAN": 10.5, "PBEsol": 10.0, "RPBE": 10.5, "spread": 0.5}}}}, "structures": {"of": "H as an interstitial, at the interface, relaxed in r²SCAN", "cell_A": [[9.0347, 0.0, 0.0], [4.4959, 7.8367, 0.0], [1.022, 0.5919, 23.6454]], "interface_at_z_A": 11.82, "symbols": "Mo Si Si Mo Si Si Mo Si Si Mo Si Si Ti Ti Ti Ti Ti Ti Ti Ti Ti N N N N N N N N N Mo Si Si Mo Si Si Mo Si Si Mo Si Si Mo Si Si Mo Si Si Mo Si Si Mo Si Si Mo Si Si Mo Si Si Mo Si Si Mo Si Si Mo Si Si Mo Si Si Mo Si Si Mo Si Si Mo Si Si Mo Si Si Mo Si Si Mo Si Si N N N N N N N N N Ti Ti Ti Ti Ti Ti Ti Ti Ti N N N N N N N N N Ti Ti Ti Ti Ti Ti Ti Ti Ti N N N N N N N N N Mo Mo Si Si Si Si H", "lowest_form_A": [[4.51, 1.83, 22.25], [6.8, 3.04, 22.03], [4.54, 4.38, 22.4], [9.05, 1.76, 21.85], [11.23, 3.02, 22.0], [9.05, 4.55, 21.96], [6.72, 5.64, 22.26], [8.98, 6.95, 22.47], [6.93, 8.21, 21.96], [11.35, 5.63, 22.25], [13.53, 7.01, 22.03], [11.17, 8.22, 22.04], [7.48, 6.09, 19.26], [4.51, 0.9, 19.25], [5.97, 3.5, 19.18], [10.53, 6.09, 19.25], [7.52, 0.87, 19.2], [9.01, 3.48, 19.15], [4.49, 6.07, 19.18], [1.48, 0.88, 19.15], [2.99, 3.49, 19.2], [9.01, 5.1, 20.23], [10.59, 7.89, 20.31], [7.52, 2.63, 20.37], [12.02, 5.24, 20.22], [13.54, 7.84, 20.37], [10.52, 2.62, 20.31], [6.03, 5.24, 20.21], [7.39, 7.9, 20.23], [4.51, 2.61, 20.22], [9.14, 7.05, 0.82], [6.91, 0.52, 0.72], [4.62, 1.8, 0.77], [4.59, 7.04, 0.74], [2.35, 0.53, 0.77], [9.1, 1.79, 0.66], [6.88, 3.1, 0.74], [9.15, 4.4, 0.77], [6.84, 5.71, 0.86], [2.34, 3.11, 0.82], [4.63, 4.43, 0.82], [11.37, 5.73, 0.77], [10.25, 5.08, 3.04], [12.52, 6.4, 3.02], [10.24, 7.69, 3.05], [5.73, 5.07, 3.04], [8.01, 6.39, 3.05], [5.7, 7.68, 3.02], [8.0, 1.16, 3.02], [10.26, 2.46, 3.04], [7.98, 3.75, 3.02], [3.49, 1.15, 3.04], [5.76, 2.47, 3.02], [3.45, 3.75, 3.04], [2.34, 3.11, 5.29], [4.61, 4.42, 5.3], [11.36, 5.72, 5.29], [6.87, 3.11, 5.29], [9.13, 4.42, 5.3], [6.84, 5.72, 5.29], [4.59, 7.04, 5.29], [2.36, 0.51, 5.3], [9.11, 1.8, 5.3], [9.12, 7.03, 5.29], [6.9, 0.52, 5.29], [4.6, 1.8, 5.29], [3.47, 1.16, 7.54], [5.74, 2.47, 7.57], [3.44, 3.75, 7.58], [8.01, 1.16, 7.58], [10.25, 2.46, 7.61], [7.98, 3.76, 7.58], [5.72, 5.06, 7.53], [7.98, 6.38, 7.52], [5.71, 7.68, 7.58], [10.24, 5.06, 7.54], [12.51, 6.37, 7.57], [10.25, 7.69, 7.53], [9.12, 7.04, 9.66], [6.86, 0.49, 9.8], [4.6, 1.76, 9.82], [4.61, 6.96, 9.81], [2.44, 0.43, 9.83], [9.02, 1.75, 10.01], [6.81, 3.16, 9.81], [9.1, 4.53, 9.83], [6.87, 5.73, 9.75], [2.36, 3.12, 9.84], [4.59, 4.41, 9.76], [11.33, 5.74, 9.82], [4.53, 2.82, 12.98], [5.87, 5.15, 13.0], [7.62, 7.78, 13.06], [7.34, 2.69, 13.12], [9.02, 5.36, 13.05], [10.41, 7.78, 13.1], [10.73, 2.74, 13.1], [12.21, 5.15, 12.98], [13.5, 7.66, 13.12], [3.04, 1.68, 14.29], [4.51, 4.36, 14.46], [6.08, 7.01, 14.28], [6.01, 1.75, 14.33], [7.58, 4.41, 14.28], [8.97, 6.95, 14.49], [9.02, 1.75, 14.12], [10.49, 4.43, 14.3], [12.02, 6.97, 14.33], [4.52, 0.9, 15.53], [6.02, 3.5, 15.53], [7.5, 6.1, 15.56], [7.53, 0.88, 15.46], [9.02, 3.48, 15.46], [10.54, 6.1, 15.53], [1.5, 0.88, 15.46], [3.0, 3.49, 15.52], [4.51, 6.1, 15.53], [7.53, 7.85, 16.75], [4.5, 2.61, 16.75], [6.03, 5.25, 16.71], [10.49, 7.83, 16.74], [7.51, 2.61, 16.69], [9.04, 5.25, 16.75], [13.52, 7.84, 16.69], [10.54, 2.62, 16.66], [12.02, 5.23, 16.75], [9.01, 6.97, 18.0], [6.03, 1.75, 17.95], [7.52, 4.35, 17.93], [12.03, 6.99, 17.95], [9.01, 1.74, 17.93], [10.52, 4.34, 17.94], [5.99, 6.99, 17.93], [2.99, 1.75, 17.94], [4.5, 4.36, 17.96], [9.01, 3.37, 12.01], [1.38, 0.92, 12.01], [4.52, 6.13, 12.14], [8.98, 6.96, 12.07], [3.05, 3.52, 12.14], [6.04, 3.5, 12.14], [11.0, 8.11, 12.33]], "top_of_the_easiest_route_A": [[4.51, 1.83, 22.25], [6.8, 3.04, 22.03], [4.54, 4.38, 22.4], [9.05, 1.76, 21.85], [11.23, 3.02, 22.0], [9.05, 4.55, 21.96], [6.72, 5.64, 22.26], [8.98, 6.95, 22.47], [6.93, 8.21, 21.96], [11.35, 5.63, 22.25], [13.53, 7.01, 22.03], [11.17, 8.22, 22.04], [7.48, 6.09, 19.26], [4.51, 0.9, 19.25], [5.97, 3.5, 19.18], [10.53, 6.09, 19.25], [7.52, 0.87, 19.2], [9.01, 3.48, 19.15], [4.49, 6.07, 19.18], [1.48, 0.88, 19.15], [2.99, 3.49, 19.2], [9.01, 5.1, 20.23], [10.59, 7.89, 20.31], [7.52, 2.63, 20.37], [12.02, 5.24, 20.22], [13.54, 7.84, 20.37], [10.52, 2.62, 20.31], [6.03, 5.24, 20.21], [7.39, 7.9, 20.23], [4.51, 2.61, 20.22], [9.14, 7.05, 0.81], [6.91, 0.52, 0.71], [4.62, 1.8, 0.77], [4.59, 7.05, 0.74], [2.35, 0.54, 0.77], [9.1, 1.79, 0.66], [6.88, 3.11, 0.74], [9.15, 4.4, 0.77], [6.84, 5.72, 0.86], [2.34, 3.11, 0.82], [4.63, 4.44, 0.82], [11.37, 5.74, 0.77], [10.25, 5.08, 3.04], [12.52, 6.4, 3.01], [10.25, 7.69, 3.04], [5.73, 5.08, 3.04], [8.01, 6.4, 3.04], [5.71, 7.69, 3.02], [8.01, 1.16, 3.02], [10.26, 2.47, 3.03], [7.99, 3.76, 3.02], [3.49, 1.16, 3.04], [5.76, 2.47, 3.01], [3.45, 3.76, 3.03], [2.34, 3.12, 5.29], [4.61, 4.43, 5.29], [11.37, 5.73, 5.29], [6.87, 3.12, 5.28], [9.14, 4.43, 5.29], [6.85, 5.73, 5.29], [4.6, 7.04, 5.29], [2.36, 0.52, 5.29], [9.12, 1.81, 5.3], [9.12, 7.04, 5.28], [6.9, 0.52, 5.28], [4.6, 1.81, 5.28], [3.47, 1.17, 7.53], [5.73, 2.47, 7.53], [3.45, 3.76, 7.57], [8.01, 1.18, 7.58], [10.25, 2.47, 7.6], [7.99, 3.78, 7.56], [5.72, 5.08, 7.53], [7.99, 6.39, 7.52], [5.72, 7.69, 7.58], [10.25, 5.07, 7.54], [12.52, 6.39, 7.56], [10.26, 7.7, 7.53], [9.14, 7.06, 9.66], [6.87, 0.51, 9.84], [4.6, 1.78, 9.79], [4.61, 6.98, 9.8], [2.46, 0.44, 9.84], [9.07, 1.74, 9.97], [6.79, 3.19, 9.77], [9.14, 4.57, 9.83], [6.88, 5.76, 9.74], [2.38, 3.13, 9.83], [4.58, 4.44, 9.75], [11.35, 5.76, 9.81], [4.53, 2.8, 12.98], [5.87, 5.14, 12.99], [7.63, 7.81, 13.06], [7.36, 2.74, 13.18], [9.04, 5.38, 13.06], [10.39, 7.77, 13.19], [10.76, 2.71, 13.13], [12.22, 5.15, 12.97], [13.53, 7.64, 13.12], [3.05, 1.68, 14.31], [4.51, 4.37, 14.48], [6.1, 7.01, 14.28], [6.0, 1.62, 14.27], [7.61, 4.43, 14.27], [8.97, 6.94, 14.5], [9.02, 1.73, 14.13], [10.48, 4.42, 14.28], [11.94, 7.0, 14.24], [4.51, 0.9, 15.55], [6.01, 3.5, 15.53], [7.48, 6.08, 15.57], [7.53, 0.87, 15.44], [9.03, 3.48, 15.46], [10.54, 6.09, 15.54], [1.5, 0.88, 15.47], [3.01, 3.49, 15.53], [4.5, 6.1, 15.52], [7.52, 7.84, 16.75], [4.51, 2.61, 16.76], [6.03, 5.25, 16.73], [10.5, 7.84, 16.75], [7.5, 2.61, 16.68], [9.02, 5.25, 16.76], [13.51, 7.83, 16.68], [10.54, 2.62, 16.66], [12.02, 5.23, 16.76], [9.01, 6.97, 18.0], [6.04, 1.74, 17.95], [7.52, 4.34, 17.93], [12.03, 6.99, 17.95], [9.01, 1.74, 17.93], [10.52, 4.34, 17.94], [5.99, 6.99, 17.93], [2.99, 1.75, 17.94], [4.5, 4.36, 17.97], [9.1, 3.37, 11.99], [1.39, 0.92, 12.01], [4.53, 6.12, 12.14], [9.11, 7.04, 12.1], [3.05, 3.52, 12.14], [6.0, 3.49, 12.19], [7.48, 3.14, 11.29]]}, "run_times": ["search for forms and paths on the learned potential PET-MAD, 2 runs (142 atoms): 3 to 1,784 s each on 16 vCPUs (AMD EPYC).", "r²SCAN relaxations of forms, paths and saddles in the DFT code, 23 runs (82 to 142 atoms): 152 to 1,772 s each on 8 vCPUs (AMD EPYC, AMD EPYC 9755, Intel Xeon).", "search for forms and paths on the learned potential PET-MAD, 13 runs (82 to 142 atoms): 2 to 1,105 s each on 8 vCPUs (AMD EPYC, Intel Xeon).", "r²SCAN single point, with a search for lower electronic states, in the DFT code, 3 runs (142 to 433 atoms): 40 to 74 s each on one H100.", "r²SCAN single point, with a search for lower electronic states, in the DFT code, 6 runs (142 atoms): 418 to 1,106 s each on 16 vCPUs (AMD EPYC, AMD EPYC 9755).", "PBEsol stresses of the perfect crystal, for its lattice, in the DFT code (3 atoms): 20 s on 16 vCPUs (AMD EPYC).", "PBEsol single point, with a search for lower electronic states, in the DFT code, 4 runs (142 to 433 atoms): 22 to 38 s each on one H100.", "RPBE stresses of the perfect crystal, for its lattice, in the DFT code (3 atoms): 19 s on 16 vCPUs (AMD EPYC).", "RPBE single point, with a search for lower electronic states, in the DFT code, 4 runs (142 to 433 atoms): 23 to 40 s each on one H100.", "r²SCAN single point, with a search for lower electronic states, in the DFT code (141 atoms): 39 s on one H200.", "PBEsol single point, with a search for lower electronic states, in the DFT code (141 atoms): 22 s on one H200.", "RPBE single point, with a search for lower electronic states, in the DFT code (141 atoms): 22 s on one H200.", "r²SCAN single point, with a search for lower electronic states, in the DFT code, 4 runs (81 to 82 atoms): 311 to 457 s each on 8 vCPUs (AMD EPYC, AMD EPYC 9755, Intel Xeon).", "PBEsol single point, with a search for lower electronic states, in the DFT code, 4 runs (81 to 82 atoms): 178 to 336 s each on 8 vCPUs (AMD EPYC, AMD EPYC 9755, Intel Xeon).", "RPBE single point, with a search for lower electronic states, in the DFT code, 4 runs (81 to 82 atoms): 181 to 204 s each on 8 vCPUs (AMD EPYC, Intel Xeon).", "r²SCAN relaxation (82 atoms): 78 s on 8 vCPUs (AMD EPYC).", "rev-vdW-DF2 stresses of the perfect crystal, for its lattice, in the DFT code (3 atoms): 36 s on 16 vCPUs (Intel Xeon).", "rev-vdW-DF2 single point, with a search for lower electronic states, in the DFT code, 2 runs (81 to 82 atoms): 142 to 155 s each on 8 vCPUs (AMD EPYC).", "r²SCAN relaxation (433 atoms): 17 s on one H100.", "rev-vdW-DF2 single point, with a search for lower electronic states, in the DFT code, 2 runs (432 to 433 atoms): 31 to 55 s each on one H100."]}